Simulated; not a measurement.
{"formula": "Pt19Ge12", "space_group": "C2", "property": "Bader charges", "method": {"name": "r²SCAN, with Bader's analysis of the density", "program": "our DFT code", "known_error": "In our tests on over 100 crystals, our DFT code's and VASP's mean charges of an element differed by 0.01 e in the median, and by about 0.3 e at most, in perchlorates, where our DFT code's match a calculation with all the electrons."}, "notes": ["Sites are numbered by element in the order of the structure's list, and are given only where an element's atoms differ by 0.05 e or more.", "A Bader charge is not an oxidation state: in a salt it's usually smaller, and in an alloy it also counts how the atoms share the space.", "Our own script averages the atoms' charges, and gives any maximum of the density on a bond between two like atoms of a non-metal or metalloid to those atoms.", "Electrons between the atoms, as in an electride, count as an atom's unless the density has a maximum there.", "The values leave out spin–orbit coupling."], "caution": "The crystal's structure or ground state is in some doubt; see the notes after the results.", "structure": {"cell": {"a": 12.199, "b": 6.926, "c": 12.207, "beta": 88.45}, "sites": [["Pt", "2a", 0, 0, 0], ["Pt", "4c", 0.0313, 0.2567, 0.8151], ["Pt", "4c", 0.0438, 0.6928, 0.6054], ["Pt", "4c", 0.041, 0.6541, 0.8858], ["Pt", "4c", 0.1605, 0.1766, 0.6199], ["Pt", "4c", 0.0946, 0.0615, 0.351], ["Pt", "4c", 0.1517, 0.7188, 0.2469], ["Pt", "4c", 0.1478, 0.4626, 0.4388], ["Pt", "4c", 0.2113, 0.987, 0.8945], ["Pt", "4c", 0.2182, 0.0757, 0.1297], ["Ge", "2a", 0, 0.3539, 0], ["Ge", "2b", 0, 0.2449, 0.5], ["Ge", "4c", 0.069, 0.9262, 0.7512], ["Ge", "4c", 0.179, 0.8371, 0.4814], ["Ge", "4c", 0.1501, 0.3625, 0.2426], ["Ge", "4c", 0.1576, 0.4916, 0.7238], ["Ge", "4c", 0.1676, 0.7514, 0.0419]], "relaxed_in": "r²SCAN", "starting_structure": "a guess, made by putting other elements into another crystal's structure, and relaxing or resizing it with learned potentials"}, "values": {"mean_charges_e": {"Pt": -0.48, "Ge": 0.76}, "charges_of_unlike_sites_e": {"Pt1": -0.35, "Pt2": -0.58, "Pt3": -0.53, "Pt4": -0.46, "Pt5": -0.48, "Pt6": -0.52, "Pt7": -0.34, "Pt8": -0.51, "Pt9": -0.52, "Pt10": -0.43, "Ge1": 0.74, "Ge2": 0.78, "Ge3": 0.74, "Ge4": 0.74, "Ge5": 0.78, "Ge6": 0.78, "Ge7": 0.73}, "mean_basin_volumes_Å3": {"Pt": 19.0, "Ge": 12.9}}, "ground_state": {"method": "r²SCAN", "program": "our DFT code", "energy_above_hull_meV_per_atom": 105, "magnetic_order": "none"}, "notes_on_the_results": {"notes": ["The remaining notes are on the crystal's structure and ground state.", "The crystal's relaxation moved far from the starting structure."]}, "run_times": {"this_property": ["Our DFT code, r²SCAN single point with Bader charges (31 atoms, 160 k-points): 2.3 min on 16 vCPUs (Intel Xeon)."]}}